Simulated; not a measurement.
{"formula": "Sr2PAt", "space_group": "R-3m", "property": "band gap", "method": {"name": "HSE06, without phonons or spin–orbit coupling, but for the values that name the coupling", "program": "dft", "known_error": "In our tests on 150 semiconductors to which it gave 1 to 4 eV, HSE06 missed the measured gap by 0.3 eV on average, and was up to about 1 eV too narrow in ionic ones."}, "notes": ["The change that spin–orbit coupling makes to the gap is from HSE06 made self-consistent with it.", "In our tests on 16 gaps under 4 eV, HSE06 with the coupling was 0.2 eV narrower than measured on average, and it can be 1 eV narrower in an ionic crystal.", "Coordinates of k are in the reciprocal axes of the conventional cell.", "The remaining notes are on the crystal's structure and ground state.", "Nearly all the compounds of At from which the hull is built are copies of like elements' compounds, so a missing competing phase is likelier than usual.", "Spin–orbit coupling, left out unless a result names it, is strong in At. In our r²SCAN tests it raised four astatides' formation energies by 0.2 eV per At atom, lowered KAtF₄'s by as much, and narrowed the astatides' gaps by up to 0.9 eV."], "structure": {"cell": {"a": 4.533, "c": 23.808}, "sites": [["Sr", "6c", 0, 0, 0.2699], ["P", "3a", 0, 0, 0], ["At", "3b", 0, 0, 0.5]], "relaxed_in": "r²SCAN+rVV10", "starting_structure": "a guess, made by putting other elements into another crystal's structure, with its cell estimated from like compounds, by learned potentials and a fit to DFT's volumes"}, "values": {"band_gap_eV": 2.35, "gap_type": "indirect", "valence_top_at": "Γ", "conduction_bottom_at": "zone-boundary point k = (0, 0.5, 1)", "least_direct_gap_eV": 2.44, "least_direct_gap_at": "Γ", "band_gap_with_spin_orbit_eV": 2.23, "least_direct_gap_with_spin_orbit_eV": 2.31}, "ground_state": {"method": "r²SCAN+rVV10", "program": "dft", "energy_above_hull_meV_per_atom": 0, "band_gap_eV": 1.94, "band_gap_with_spin_orbit_eV": 1.83, "magnetic_order": "none"}, "run_times": {"this_property": ["HSE06 single point with band energies (4 atoms, 64 k-points, bands at 3 k-points): 17 s on 16 vCPUs (Intel Xeon).", "HSE06 single point (4 atoms, 32 k-points): 9 s on 16 vCPUs (Intel Xeon).", "HSE06+SOC single point (4 atoms, 32 k-points): 41 s on 16 vCPUs (Intel Xeon).", "Together these used 18 vCPU-minutes."]}}